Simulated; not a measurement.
{"formula": "SrRhZn4", "space_group": "Pmma", "property": "Bader charges", "method": {"name": "r²SCAN, with Bader's analysis of the density", "program": "our DFT code", "known_error": "In our tests on over 100 crystals, our DFT code's and VASP's mean charges of an element differed by 0.01 e in the median, and by about 0.3 e at most, in perchlorates, where our DFT code's match a calculation with all the electrons."}, "notes": ["Sites are numbered by element in the order of the structure's list, and are given only where an element's atoms differ by 0.05 e or more.", "A Bader charge is not an oxidation state: in a salt it's usually smaller, and in an alloy it also counts how the atoms share the space.", "Our own script averages the atoms' charges, and gives any maximum of the density on a bond between two like atoms of a non-metal or metalloid to those atoms.", "Electrons between the atoms, as in an electride, count as an atom's unless the density has a maximum there."], "structure": {"cell": {"a": 7.839, "b": 4.018, "c": 7.349}, "sites": [["Sr", "2e", 0.25, 0, 0.4003], ["Rh", "2e", 0.25, 0, 0.803], ["Zn", "2a", 0, 0, 0], ["Zn", "2f", 0.25, 0.5, 0.0461], ["Zn", "4j", 0.0574, 0.5, 0.7411]], "relaxed_in": "r²SCAN", "starting_structure": "a guess, made by putting other elements into a known structure and scaling its cell"}, "values": {"mean_charges_e": {"Sr": 1.33, "Rh": -1.01, "Zn": -0.08}, "charges_of_unlike_sites_e": {"Zn1": 0.15, "Zn2": -0.09, "Zn3": -0.19}, "mean_basin_volumes_Å3": {"Sr": 20.3, "Rh": 21.2, "Zn": 18.6}}, "ground_state": {"method": "r²SCAN", "program": "our DFT code", "energy_above_hull_meV_per_atom": 50, "magnetic_order": "none"}, "run_times": {"this_property": ["Our DFT code, r²SCAN single point with Bader charges (12 atoms, 400 k-points): 12 s on 16 vCPUs (AMD EPYC)."]}}